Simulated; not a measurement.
{"material": "Amm2 BaTiO₃(100) on Cmc2₁ SrBi₂Ta₂O₉(100)", "family": "junctions of semiconductors and insulators", "design": {"substrate": "SrBi2Ta2O9", "film": "BaTiO3 Amm2", "fit": 1}, "method": "One abrupt interface between two stoichiometric slabs in vacuum, at 0 K, with the film strained to the substrate. The bulk runs that line the slabs up are on that build too, but HSE06's edges are from an earlier one, and keep the places that they have there against the middle of r²SCAN+rVV10's gap. Indices are on the axes of each space group's standard setting. Each crystal was relaxed beforehand in r²SCAN+rVV10 in VASP. The learned potential PET-MAD ranked its faces and endings, and with D3 chose the arrangement, and but for magnetic metals and some other magnets set the film's thinning and inner displacements and each slab's far face, which DFT at first holds as they are. On earlier builds of our DFT code (PAW, 480 eV, dipole correction), r²SCAN+rVV10 first relaxed up to 6 Å on each side of the interface, and the same atoms of each slab alone, for up to three pairs of endings. The reported pair is the one that then had the highest work of separation less the cost of its two cuts, which is the potential's less what the bare slabs gain in DFT. Our DFT code's own optimiser moved every atom of the film, in the joined cell and alone, and the substrate's outer layers in the joined cell. The bare substrate stayed as it was. Band edges are those of the unstrained bulk crystals in HSE06, plus any spin–orbit shift, lined up by the atoms' potentials in each slab's middle, and followed to the interface along any field there. The spin–orbit shifts of SrBi₂Ta₂O₉ are HSE06's own, on that build. They're how far the whole zone's edges move, against the mean potential, when the coupling is turned on. The spin–orbit shifts of BaTiO₃ are from r²SCAN in VASP.", "check_against_measurements": {"summary": "The valence offsets were compared with published measurements on 103 pairs, whatever face was measured, and the conduction offsets on 40, many of them derived from measured gaps. They were 0.91 and 0.93 eV off (root mean square). Half of the valence offsets were within 0.38 eV, but 19 missed by over 1 eV, and the worst by 3.9 eV. Sorted afterwards, those with a face that is said to be made neutral by a partly filled plane, or with a warning of a field, did no better than predicting no change, and those with a gap of over 6 eV were about 1.2 eV off. The work and the dipole are unchecked. About a fifth of the library was added after this comparison: most of its magnets, ordered alloys and semimetals, every crystal of over 24 atoms, and those with Pr, Nd or a noble gas.", "properties": {"valence offset": {"bar": "missed, with a mean error in a change of 0.92 eV, against a bar of 0.35 and 1.76 for predicting no change", "least_change_taken_as_resolved": "0.95 eV"}, "conduction offset": {"bar": "missed, with a mean error in a change of 0.70 eV, against a bar of 0.35 and 1.42 for predicting no change", "least_change_taken_as_resolved": "0.95 eV"}}}, "known_limit": "Our DFT code often warns that a k-mesh, which is shifted off Γ, lacks the crystal's symmetry. For 107 bulk crystals with that warning, the HSE06 gaps were within 0.1 eV of VASP's. Its effect on the slabs is untested.", "warnings": ["Only those faces of SrBi₂Ta₂O₉ that have small cells were tried, so it may have one of lower energy.", "Nothing tests how far the two crystals would react in time, or whether this interface could be grown. Other faces, endings or oxygen contents can give very different values."], "caution": "Some of these results are doubtful; see the notes after them.", "substrate": {"formula": "SrBi2Ta2O9", "space_group": "Cmc2_1", "lattice_lengths_A": [24.755, 5.533, 5.518], "face": "(100)", "cells_in_the_ending": 1, "outer_planes_before_relaxing": "O₂, Bi₂ at 1.3 Å, O₂ at 2.3 Å (the cut goes through a plane of O₄, and leaves it partly filled, with O₂)", "on_the_relaxed_bare_face": "each element's outermost atom lies at a depth of 0.0 Å for O, 1.1 Å for Bi, 4.2 Å for Ta and 6.3 Å for Sr", "hse06_gap_eV": 3.74, "r2scan_rvv10_gap_without_spin_orbit_coupling_eV": 2.91, "spin_orbit_coupling_included": true, "bare_ionisation_energy_eV": null, "bare_electron_affinity_eV": null}, "film": {"formula": "BaTiO3", "space_group": "Amm2", "lattice_lengths_A": [3.972, 5.668, 5.683], "face": "(100)", "cells_in_the_ending": 1, "outer_planes_before_relaxing": "TiO₂, BaO at 2.0 Å", "on_the_relaxed_bare_face": "each element's outermost atom lies at a depth of 0.0 Å for O, 0.1 Å for Ti and 2.0 Å for Ba", "note": "The lattice lengths are the unstrained crystal's, and the bare levels the strained film's.", "hse06_gap_eV": 3.52, "r2scan_rvv10_gap_without_spin_orbit_coupling_eV": 2.44, "spin_orbit_coupling_included": true, "bare_ionisation_energy_eV": 7.51, "bare_electron_affinity_eV": 3.99}, "fit": "2 cells of BaTiO₃(100) on 1 of SrBi₂Ta₂O₉(100), with [010] along [001], in 30.5 Å² and 106 atoms; the film is strained by −2.6% and −2.6% in the plane, and started at +3.8% along its normal", "values": {"valence_offset_eV": -0.06, "conduction_offset_eV": -0.29, "work_of_separation_J_per_m2": null, "shortest_distance_across_A": 1.91, "interface_dipole_eV": null, "alignment": "between types I and II, as the two valence edges are nearly level"}, "standard_errors": {}, "definitions": {"valence_offset_eV": "The film's valence edge less the substrate's.", "conduction_offset_eV": "The film's conduction edge less the substrate's.", "work_of_separation_J_per_m2": "The energy to part the interface into two relaxed slabs, with the film still strained.", "shortest_distance_across_A": "The shortest distance between an atom of the substrate and one of the film.", "interface_dipole_eV": "How far joining raises the film's levels against the substrate's, from where a common vacuum level puts them."}, "search": ["SrBi₂Ta₂O₉ ends, before relaxing and in one cell of its face, in O₂, Bi₂ at 1.3 Å, O₂ at 2.3 Å (the cut goes through a plane of O₄, and leaves it partly filled, with O₂)", "BaTiO₃ ends, before relaxing and in one cell of its face, in TiO₂, BaO at 2.0 Å"], "other_endings": null, "bonding": "shortest distance across 1.91 Å (Ti–O, the film's atom first); contacts within 1.17 times their covalent radii and 0.7 Å of both atoms' shortest: Ti–O 6.6 per nm² at 1.91–1.97 Å, O–Bi 6.6 per nm² at 2.31–2.41 Å", "structure": {"cell_A": [[5.518, 0.0, 0.0], [0.0, 5.533, 0.0], [0.0, 0.0, 60.48]], "symbols": "O O Bi Bi O O Ta Ta O O O O Sr Sr O O O O O O Ta Ta O O Bi Bi O O O O Bi Bi O O Ta Ta O O O O Sr Sr O O O O Ta Ta O O O O Bi Bi O O Ba O Ti O O Ba O Ti O O Ba O Ti O O Ba O Ti O O Ba O Ti O O Ba O Ti O O Ba O Ti O O Ba O Ti O O Ba O Ti O O Ba O Ti O O", "substrate_atoms": 56, "positions_from_the_learned_potential_A": [[1.39, 0.34, 7.81], [4.15, 5.21, 7.81], [5.3, 0.95, 8.92], [2.54, 4.6, 8.91], [2.87, 0.78, 10.22], [0.11, 4.76, 10.22], [2.83, 1.35, 12.02], [0.07, 4.18, 12.02], [4.29, 2.71, 11.96], [1.53, 2.82, 11.97], [1.44, 0.04, 12.48], [4.2, 5.49, 12.48], [2.79, 4.14, 14.1], [0.03, 1.39, 14.1], [0.13, 3.92, 14.1], [2.89, 1.61, 14.1], [4.17, 5.45, 15.81], [1.41, 0.08, 15.81], [1.6, 2.88, 16.2], [4.36, 2.65, 16.2], [0.07, 4.16, 16.2], [2.83, 1.37, 16.2], [0.15, 4.5, 18.05], [2.91, 1.03, 18.05], [2.55, 4.32, 19.04], [5.3, 1.22, 19.04], [1.3, 2.82, 20.25], [4.06, 2.71, 20.25], [4.06, 5.48, 20.32], [1.3, 0.05, 20.32], [5.3, 3.98, 21.53], [2.55, 1.55, 21.53], [2.91, 3.8, 22.52], [0.15, 1.73, 22.52], [2.83, 4.14, 24.37], [0.07, 1.39, 24.37], [4.36, 5.42, 24.37], [1.6, 0.12, 24.37], [1.41, 2.85, 24.76], [4.17, 2.68, 24.76], [2.79, 1.37, 26.47], [0.03, 4.16, 26.47], [0.13, 1.16, 26.47], [2.89, 4.38, 26.47], [4.21, 2.75, 28.21], [1.46, 2.79, 28.2], [0.08, 1.37, 28.59], [2.86, 4.13, 28.59], [1.5, 0.02, 28.52], [4.25, 5.51, 28.43], [0.03, 1.55, 30.43], [2.91, 4.02, 30.47], [1.94, 5.07, 32.1], [4.62, 2.39, 32.17], [4.02, 0.26, 32.38], [1.21, 3.01, 32.41], [4.14, 2.88, 52.67], [4.14, 0.11, 52.67], [4.14, 0.11, 50.78], [2.76, 4.26, 50.72], [0.0, 4.26, 50.72], [4.15, 2.88, 48.65], [4.14, 0.11, 48.63], [4.18, 0.12, 46.74], [2.74, 4.25, 46.58], [5.48, 4.26, 46.58], [4.15, 2.88, 44.6], [4.13, 0.11, 44.46], [4.18, 0.12, 42.62], [2.74, 4.25, 42.46], [5.48, 4.26, 42.46], [4.15, 2.88, 40.48], [4.13, 0.11, 40.34], [4.16, 0.1, 38.46], [2.74, 4.26, 38.36], [5.5, 4.27, 38.37], [4.16, 2.86, 36.38], [4.11, 0.12, 36.3], [4.23, 0.03, 34.36], [2.68, 4.34, 34.11], [5.47, 4.3, 34.38], [1.38, 0.11, 52.67], [1.38, 2.88, 52.67], [1.38, 2.88, 50.78], [0.0, 1.5, 50.72], [2.76, 1.49, 50.72], [1.39, 0.11, 48.65], [1.38, 2.88, 48.63], [1.42, 2.89, 46.74], [5.5, 1.48, 46.58], [2.72, 1.49, 46.58], [1.39, 0.11, 44.6], [1.37, 2.88, 44.46], [1.42, 2.89, 42.62], [5.5, 1.48, 42.46], [2.72, 1.49, 42.46], [1.39, 0.11, 40.48], [1.37, 2.88, 40.34], [1.4, 2.87, 38.46], [5.5, 1.5, 38.35], [2.74, 1.5, 38.37], [1.4, 0.09, 36.38], [1.37, 2.9, 36.3], [1.45, 2.79, 34.37], [5.44, 1.57, 34.18], [2.72, 1.54, 34.37]], "relaxed_positions_A": [[1.39, 0.34, 7.81], [4.15, 5.21, 7.81], [5.3, 0.95, 8.92], [2.54, 4.6, 8.91], [2.87, 0.78, 10.22], [0.11, 4.76, 10.22], [2.83, 1.35, 12.02], [0.07, 4.18, 12.02], [4.29, 2.71, 11.96], [1.53, 2.82, 11.97], [1.44, 0.04, 12.48], [4.2, 5.49, 12.48], [2.79, 4.14, 14.1], [0.03, 1.39, 14.1], [0.13, 3.92, 14.1], [2.89, 1.61, 14.1], [4.17, 5.45, 15.81], [1.41, 0.08, 15.81], [1.6, 2.88, 16.2], [4.36, 2.65, 16.2], [0.07, 4.16, 16.2], [2.83, 1.37, 16.2], [0.15, 4.5, 18.05], [2.91, 1.03, 18.05], [2.55, 4.32, 19.04], [5.3, 1.22, 19.04], [1.3, 2.82, 20.25], [4.06, 2.71, 20.25], [4.06, 5.48, 20.32], [1.3, 0.05, 20.32], [5.3, 3.98, 21.53], [2.55, 1.55, 21.53], [2.91, 3.8, 22.52], [0.15, 1.73, 22.52], [2.83, 4.14, 24.37], [0.07, 1.39, 24.37], [4.36, 5.42, 24.37], [1.6, 0.12, 24.37], [1.41, 2.85, 24.76], [4.17, 2.68, 24.76], [2.79, 1.37, 26.47], [0.03, 4.16, 26.47], [0.13, 1.16, 26.47], [2.89, 4.38, 26.47], [4.2, 2.73, 28.2], [1.44, 2.81, 28.2], [0.09, 1.37, 28.56], [2.86, 4.13, 28.56], [1.53, 0.05, 28.55], [4.29, 5.48, 28.44], [0.0, 1.58, 30.42], [2.91, 4.0, 30.46], [1.85, 5.13, 31.95], [4.54, 2.48, 32.05], [3.94, 0.32, 32.31], [1.1, 3.12, 32.36], [4.02, 2.98, 52.52], [4.02, 0.21, 52.53], [4.03, 0.21, 50.56], [2.63, 4.35, 50.59], [-0.11, 4.36, 50.59], [4.02, 2.98, 48.51], [4.02, 0.21, 48.59], [4.02, 0.22, 46.4], [2.64, 4.36, 46.49], [5.41, 4.36, 46.49], [4.02, 2.98, 44.45], [4.02, 0.21, 44.52], [4.03, 0.21, 42.29], [2.64, 4.37, 42.4], [5.4, 4.37, 42.4], [4.03, 2.98, 40.36], [4.02, 0.22, 40.42], [4.03, 0.2, 38.22], [2.64, 4.38, 38.32], [5.39, 4.38, 38.33], [4.04, 2.96, 36.29], [4.0, 0.21, 36.32], [4.11, 0.14, 34.21], [2.54, 4.47, 34.06], [5.32, 4.39, 34.36], [1.27, 0.21, 52.52], [1.26, 2.98, 52.56], [1.27, 2.98, 50.67], [-0.11, 1.61, 50.59], [2.63, 1.61, 50.59], [1.26, 0.21, 48.51], [1.26, 2.98, 48.48], [1.26, 2.98, 46.6], [5.41, 1.6, 46.49], [2.64, 1.6, 46.49], [1.26, 0.21, 44.44], [1.26, 2.98, 44.38], [1.27, 2.98, 42.51], [5.4, 1.6, 42.4], [2.64, 1.6, 42.4], [1.27, 0.21, 40.36], [1.26, 2.98, 40.29], [1.28, 2.97, 38.4], [5.39, 1.6, 38.3], [2.64, 1.6, 38.33], [1.27, 0.2, 36.27], [1.27, 3.01, 36.25], [1.35, 2.89, 34.31], [5.36, 1.63, 34.15], [2.64, 1.66, 34.33]], "largest_force_eV_per_A": 0.027}, "notes_on_the_results": {"warnings": ["SrBi₂Ta₂O₉'s bare levels, and so the dipole, are those of its partly filled plane, and may be far from a real surface's. So may the line-up, where the crystals hardly bond.", "The joined cell has rearranged, moving an atom of O in SrBi₂Ta₂O₉ by 2.4 Å, and another search could end elsewhere.", "The film is thin, and has vacuum above it, so one under an electrode could keep more polarisation. Where the cell is wide enough, it may have lost its field by splitting into columns that are polarised in opposite directions, in a pattern that depends on the cell and can differ between the joined cell and the film alone. The comparison with measurements had nearly rigid films, and doesn't test a freed one.", "The pairs of endings were ranked with nearly rigid films, and another could come first if its film were freed too. The standard errors don't allow for that, or for a tie.", "The comparison with measurements had no search of the whole zone, and took every spin–orbit shift from r²SCAN, so it doesn't test how the edges of SrBi₂Ta₂O₉ are found here.", "Only the first pair of endings had its film freed, so the others' values aren't given."], "why_null": "Values of bare_ionisation_energy_eV, bare_electron_affinity_eV, work_of_separation_J_per_m2, interface_dipole_eV and other_endings that aren't known to be sound are left out."}, "run_times": ["structure search with the learned potential PET-MAD and D3 (106 atoms): 426 s on 16 vCPUs (Intel Xeon).", "r²SCAN+rVV10 potentials and edges of a bulk crystal in our DFT code, 2 runs (5 to 28 atoms): 16 to 17 s each on 16 vCPUs (AMD EPYC, Intel Xeon).", "HSE06 band edges of a bulk crystal in our DFT code (28 atoms): 33 s on 60 vCPUs (AMD EPYC).", "HSE06 band edges of a bulk crystal in our DFT code (5 atoms): 19 s on 16 vCPUs (Intel Xeon).", "r²SCAN+rVV10 relaxation of a slab in our DFT code, 2 runs (50 to 106 atoms): 591 to 2,385 s each on 16 vCPUs (AMD EPYC).", "r²SCAN+rVV10 single point of a slab in our DFT code, 2 runs (50 to 106 atoms): 78 to 646 s each on 16 vCPUs (AMD EPYC).", "r²SCAN+rVV10 relaxation of a slab in our DFT code, 3 runs (50 to 106 atoms): 57 to 562 s each on 16 vCPUs (AMD EPYC).", "r²SCAN+rVV10 single point of a slab in our DFT code, 3 runs (50 to 106 atoms): 26 to 107 s each on 16 vCPUs (AMD EPYC).", "r²SCAN+rVV10 single point of a slab in our DFT code, 2 runs (106 atoms): 321 to 323 s each on 16 vCPUs (Intel Xeon).", "r²SCAN+rVV10 single point of a slab in our DFT code, 3 runs (50 to 56 atoms): 126 to 143 s each on 8 vCPUs (Intel Xeon).", "potentials and band edges of a bulk crystal in our DFT code, in r²SCAN+rVV10, 2 runs (5 to 28 atoms): 5 to 16 s each on 16 vCPUs (AMD EPYC).", "r²SCAN+rVV10 relaxation of a slab in our DFT code, by its own optimiser (106 atoms): 33 s on one H200.", "r²SCAN+rVV10 relaxation of a slab in our DFT code, by its own optimiser (50 atoms): 216 s on 16 vCPUs (Intel Xeon).", "HSE06 band edges of SrBi₂Ta₂O₉, at listed points and over the zone, in our DFT code (28 atoms): 77 s on 16 vCPUs (AMD EPYC).", "HSE06 band edges of SrBi₂Ta₂O₉ over the zone, without and with spin–orbit coupling, each started from r²SCAN, in our DFT code (28 atoms): 733 s on 16 vCPUs (Intel Xeon).", "HSE06 band edges of BaTiO₃, at listed points and over the zone, in our DFT code (5 atoms): 12 s on 16 vCPUs (Intel Xeon)."]}